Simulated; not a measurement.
{"formula": "BaNi2S3", "space_group": "P4_12_12", "property": "orbital make-up of the electronic states", "method": {"name": "r²SCAN, with Löwdin's projections of the states", "program": "our DFT code", "known_error": "In our tests on 61 crystals, our DFT code and VASP agreed within 0.05 eV on a centre and 1 point on a share nine times in ten, but another choice of orbitals often changes a share by 10 to 60% of itself, and typically moves a centre by 0.1 eV, or by 0.3 for an early metal's d and 0.7 for a metal's p."}, "notes": ["Our DFT code projects the states on free atoms' orbitals, made orthogonal by Löwdin's method, and our own script averages over energy, so counts and shares are approximate.", "A shell's centre is the mean energy of the middle 80% of its filled states, over all its element's atoms, and its marks are the means around their 10% and 90% points. Its count includes its share of the bonds, so a formally empty shell has one too.", "Energies are from the valence-band top, and states are counted down to −12 eV, or −17 for Ba 5p and S 3p. A shell may have gaps between its marks, so its centre is a mean and needn't be a level. Weight in a distant band can pull a mark far out, and the centre too.", "The shares of the highest filled and the lowest empty state are means over any states that are degenerate with them. Those within 0.3 eV can differ, since a flatter band nearby can outweigh that state.", "The rest of the states lies in shells that aren't named, such as most elements' outer s, or in no orbital, as between the atoms. Most metals' empty p shells aren't projected on, so their neighbours' counts and shares take in part of that weight.", "The empty d shell of Ba is projected on for the shares, and not for the counts.", "The d shell of Ba is wide enough to take in part of the neighbours' states, so its weight in the filled states can be too high.", "These states are calculated without spin–orbit coupling, which would split Ba 5p."], "values": {"filled_shells": {"Ba 5p": {"electrons_per_atom": 6.0, "centre_eV": -13.05, "lower_mark_eV": -13.7, "upper_mark_eV": -12.2}, "Ni 3d": {"electrons_per_atom": 8.7, "centre_eV": -1.64, "lower_mark_eV": -4.0, "upper_mark_eV": -0.7}, "S 3p": {"electrons_per_atom": 4.9, "centre_eV": -3.5, "lower_mark_eV": -5.9, "upper_mark_eV": -1.0}}, "shares_within_0.3_eV_of_the_valence_band_top_percent": {"Ni 3d": 62, "S 3p": 31, "Ba 5d": 5, "the rest": 2}, "shares_within_0.3_eV_of_the_conduction_band_bottom_percent": {"Ni 3d": 58, "S 3p": 24, "Ba 5d": 6, "the rest": 11}, "shares_of_the_highest_filled_state_percent": {"Ni 3d": 59, "S 3p": 38, "Ba 5d": 1, "the rest": 2}, "shares_of_the_lowest_empty_state_percent": {"Ni 3d": 61, "S 3p": 20, "Ba 5d": 7, "the rest": 12}}, "structure": {"cell": {"a": 6.503, "c": 11.927}, "sites": [["Ba", "4a", 0.1742, 0.1742, 0], ["Ni", "8b", 0.0096, 0.2522, 0.3749], ["S", "4a", 0.7407, 0.7407, 0], ["S", "8b", 0.1697, 0.2586, 0.7396]], "relaxed_in": "r²SCAN", "starting_structure": "a guess, made by putting other elements into another crystal's structure, and relaxing or resizing it with learned potentials"}, "ground_state": {"method": "r²SCAN", "program": "our DFT code", "energy_above_hull_meV_per_atom": 36, "magnetic_order": "none"}, "notes_on_the_results": {"notes": ["The highest energy at which Ba 5p holds most of the states is −12.97 eV, with no empty range between that and the next filled states.", "The remaining notes are on the crystal's structure and ground state.", "At its size, the gap in r²SCAN is typically 20 to 40% too narrow, by our tests, and can be under half the real one."]}, "run_times": {"this_property": ["Our DFT code, r²SCAN single point with density of states, 2 runs (24 atoms, 75 k-points, 405-point k-mesh for the density of states): 61 s each on 16 vCPUs (AMD EPYC).", "Of these, the runs added for the analysis of the shells (methods run: r²SCAN) used 16 vCPU-minutes.", "Of these, the runs added for the analysis of the band edges (methods run: r²SCAN) used 16 vCPU-minutes.", "A calculation may also rest on runs that weren't added for it."]}}